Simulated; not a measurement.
{"series": "Pairs of Zn on a site of Ga with a defect on a site of P in zinc-blende GaP, at the charge 0", "what_changes": "the partner", "about": "These values are gathered from the members' own records, and the series may have further members that aren't given here. A pair of members is compared in the methods that have both. The methods disagree on it if two put it in opposite orders, each by more than any stated margin, and it's otherwise too close to tell if one is within that margin. Signs are counted likewise. A percentage is null where the mean size is within the margin. Agreement between methods doesn't show that they're right.", "quantities": [{"quantity": "the relaxation volume, in Å³", "methods_and_checks": ["Plane-wave PAW DFT, from supercells' stresses, with each method on its own lattice. Against measurements, and as a share of their mean size, HSE06 missed the volumes of 12 dopants in Si, Ge, GaAs and diamond by 20% on average, the pressure shifts of 16 levels in Si, Ge, GaAs and InP by 19%, and the traceless dipoles of 6 defects in Si and diamond by 26%, with every clear sign right. Most of those levels' shifts are largely the band's own. No other host was checked, and so no oxide or nitride."], "members": [{"member": "O on a site of P", "HSE06": -12.0, "DD-r²SCAN": -12.5, "r²SCAN": -12.6}, {"member": "S on a site of P", "HSE06": 0.4, "DD-r²SCAN": 0.0, "r²SCAN": -0.2}, {"member": "Te on a site of P", "HSE06": 14.4, "DD-r²SCAN": 14.1, "r²SCAN": 14.1}, {"member": "a vacancy of P", "HSE06": -8.1, "DD-r²SCAN": -8.5, "r²SCAN": -8.8}], "agreement": {"margin": 0.7, "all methods": {"on_each_member's_sign": {"agree": 3, "disagree": 0, "too_close_to_tell": 1}, "on_each_pair's_order": {"agree": 6, "disagree": 0}}, "DD-r²SCAN against HSE06": {"on_each_member's_sign": {"agree": 3, "disagree": 0, "too_close_to_tell": 1}, "on_each_pair's_order": {"agree": 6, "disagree": 0}, "mean_difference": -0.4, "mean_absolute_difference_as_percent_of_the_mean_size": 4.6, "mean_absolute_difference_in_changes_between_members_as_percent_of_their_mean_size": 0.7}, "r²SCAN against HSE06": {"on_each_member's_sign": {"agree": 3, "disagree": 0, "too_close_to_tell": 1}, "on_each_pair's_order": {"agree": 6, "disagree": 0}, "mean_difference": -0.55, "mean_absolute_difference_as_percent_of_the_mean_size": 6.3, "mean_absolute_difference_in_changes_between_members_as_percent_of_their_mean_size": 1.4}}}]}